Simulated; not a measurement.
{"material": "amorphous La₄₈Si₄₀Y₁₂ oxynitride with 28% N", "family": "silicate, aluminate and oxynitride glasses", "design": {"Al": 0, "Mg": 0, "Sr": 0, "La": 48, "Y": 12, "Sc": 0, "Ta": 0, "Ti": 0, "nitrogen": 28}, "nominal_atomic_percent": {"La": 19.27, "Si": 16.06, "Y": 4.82, "O": 43.1, "N": 16.76}, "method": "One small cell of this glass, which a learned potential quenched from the melt. r²SCAN in the DFT code relaxed the atoms without spin, in a cell whose volume the potential had set, and HSE06 was run on the result. A gap lies between a cell's highest filled and lowest empty levels at Γ, so tail and defect states count. The formation energy is from the elements' crystals and O₂ and N₂ molecules, with no correction. The quench is many orders of magnitude faster than any real melt's, and the glass has no hydrogen or pores, so a deposited film may be denser or lighter. This composition may crystallise, unmix or lose nitrogen when it is really melted.", "check_against_measurements": "None of these values has been checked against measurements.", "atoms_in_the_cell": {"La": 15, "N": 13, "O": 35, "Si": 13, "Y": 4}, "shows_crystalline_order": false, "formation_energy_ev_per_atom": -2.86, "r2scan_gap_ev": 3.452, "hse06_gap_ev": 4.328, "relaxation": {"converged": true, "steps": 8, "energy_change_ev": -0.122, "largest_force_left_ev_per_angstrom": 0.055}, "structure_from_the_learned_potential": {"cubic_cell_side_angstrom": 10.569, "positions_angstrom": {"La": [[8.222, 2.504, 7.513], [10.236, 8.007, 6.329], [2.576, 7.24, 8.583], [0.786, 1.359, 6.135], [9.191, 6.516, 2.956], [2.632, 0.229, 1.143], [9.548, 8.28, 10.106], [2.593, 5.361, 5.153], [5.735, 5.4, 7.689], [6.37, 4.211, 4.043], [2.956, 9.028, 4.835], [8.417, 10.38, 4.231], [7.649, 4.213, 0.422], [4.934, 1.66, 6.142], [6.722, 9.259, 7.644]], "N": [[6.641, 9.001, 10.124], [9.619, 5.455, 6.805], [10.126, 0.121, 10.547], [0.197, 5.187, 4.244], [5.916, 9.391, 4.377], [5.395, 0.119, 1.712], [7.738, 4.506, 8.655], [4.425, 6.963, 4.096], [3.771, 0.715, 3.915], [10.418, 2.119, 8.279], [1.984, 5.155, 10.056], [0.483, 6.961, 1.128], [5.72, 7.861, 1.648]], "O": [[7.776, 6.641, 0.493], [0.883, 9.882, 5.368], [10.343, 4.326, 1.119], [2.491, 8.533, 0.081], [9.908, 5.715, 9.588], [3.186, 6.549, 1.752], [5.302, 5.232, 2.109], [5.435, 3.367, 10.317], [8.565, 10.148, 6.546], [8.233, 7.25, 8.2], [9.293, 8.358, 4.17], [1.454, 10.545, 8.54], [9.491, 1.22, 2.474], [7.035, 6.605, 4.316], [2.013, 7.332, 6.171], [2.964, 1.832, 7.544], [0.472, 7.931, 8.483], [1.557, 2.283, 3.888], [1.639, 1.919, 10.241], [5.303, 6.452, 9.804], [3.956, 3.368, 4.478], [3.342, 2.611, 1.956], [6.375, 1.425, 4.057], [3.864, 0.358, 9.673], [8.021, 9.853, 1.638], [9.515, 2.97, 5.35], [5.688, 7.53, 6.41], [1.169, 3.84, 6.363], [8.21, 4.206, 2.789], [7.889, 1.702, 0.34], [2.069, 8.822, 2.585], [6.313, 1.054, 8.019], [3.764, 9.947, 7.192], [6.26, 3.536, 6.274], [3.434, 5.08, 7.487]], "Si": [[3.037, 0.34, 8.29], [0.459, 1.074, 9.453], [8.878, 5.695, 8.271], [5.379, 0.229, 3.446], [5.867, 7.677, 4.758], [10.312, 4.438, 5.703], [8.927, 0.648, 1.046], [6.392, 9.417, 1.24], [4.702, 6.744, 2.447], [6.339, 7.353, 0.095], [1.999, 7.699, 1.397], [0.495, 5.477, 0.213], [3.151, 2.274, 3.536]], "Y": [[5.791, 1.283, 10.179], [3.785, 4.382, 0.691], [1.774, 3.59, 8.477], [10.258, 3.248, 3.004]]}}, "structure_relaxed_by_dft": {"cubic_cell_side_angstrom": 10.569, "positions_angstrom": {"La": [[8.246, 2.542, 7.506], [10.243, 7.933, 6.318], [2.617, 7.262, 8.575], [0.78, 1.325, 6.148], [9.186, 6.532, 2.936], [2.671, 0.187, 1.175], [9.566, 8.29, 10.094], [2.591, 5.341, 5.162], [5.731, 5.412, 7.674], [6.383, 4.204, 4.019], [2.954, 9.029, 4.867], [8.457, 10.381, 4.242], [7.634, 4.245, 0.423], [4.942, 1.698, 6.164], [6.75, 9.264, 7.624]], "N": [[6.644, 9.056, 10.133], [9.566, 5.382, 6.805], [10.075, 0.122, 10.53], [0.192, 5.189, 4.251], [5.941, 9.399, 4.395], [5.385, 0.142, 1.732], [7.692, 4.519, 8.668], [4.42, 6.976, 4.079], [3.778, 0.704, 3.934], [10.435, 2.125, 8.296], [1.981, 5.166, 10.042], [0.483, 6.97, 1.123], [5.698, 7.885, 1.624]], "O": [[7.735, 6.656, 0.462], [0.87, 9.847, 5.397], [10.344, 4.349, 1.12], [2.526, 8.538, 0.113], [9.883, 5.703, 9.597], [3.186, 6.523, 1.744], [5.33, 5.253, 2.056], [5.38, 3.376, 10.261], [8.589, 10.148, 6.564], [8.258, 7.247, 8.175], [9.289, 8.35, 4.176], [1.443, 10.54, 8.571], [9.479, 1.236, 2.455], [7.043, 6.6, 4.299], [2.03, 7.309, 6.196], [2.971, 1.799, 7.552], [0.496, 7.906, 8.494], [1.567, 2.277, 3.88], [1.626, 1.903, 10.304], [5.273, 6.535, 9.746], [3.966, 3.354, 4.484], [3.353, 2.635, 1.973], [6.393, 1.432, 4.072], [3.858, 0.364, 9.68], [8.0, 9.872, 1.666], [9.539, 2.926, 5.334], [5.702, 7.534, 6.39], [1.164, 3.836, 6.362], [8.215, 4.204, 2.778], [7.854, 1.713, 0.34], [2.076, 8.794, 2.605], [6.346, 1.063, 8.01], [3.734, 9.895, 7.228], [6.278, 3.555, 6.269], [3.426, 5.04, 7.469]], "Si": [[3.022, 0.311, 8.303], [0.458, 1.078, 9.48], [8.862, 5.68, 8.278], [5.392, 0.239, 3.467], [5.869, 7.668, 4.741], [10.31, 4.412, 5.696], [8.898, 0.66, 1.046], [6.383, 9.437, 1.251], [4.71, 6.752, 2.432], [6.32, 7.401, 0.06], [2.002, 7.692, 1.405], [0.496, 5.493, 0.201], [3.159, 2.263, 3.547]], "Y": [[5.787, 1.285, 10.159], [3.765, 4.391, 0.701], [1.784, 3.582, 8.467], [10.281, 3.253, 2.98]]}}, "run_times": ["a learned potential's quench at 7 K/ps in LAMMPS, 4 melts to a run, 4 runs (399 to 401 atoms): 3,695 to 4,232 s each on 4 vCPUs (AMD EPYC).", "a learned potential's quench of 6 small cells in LAMMPS (82 atoms): 268 s on 4 vCPUs (AMD EPYC).", "r²SCAN relaxation, 6 runs (80 to 82 atoms): 34 to 57 s each on 16 vCPUs (AMD EPYC).", "r²SCAN single point, 6 runs (80 to 82 atoms): 9 to 11 s each on 16 vCPUs (AMD EPYC, Intel Xeon).", "HSE06 single point, 6 runs (80 to 82 atoms): 17 to 28 s each on 16 vCPUs (AMD EPYC, Intel Xeon)."]}